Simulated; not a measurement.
{"property": "how strain changes a point defect's energies", "host": "germanium", "formula": "Ge", "defect": "P on a site of Ge paired with an interstitial F", "symbol": "P_Ge–F_i", "method": "Plane-wave PAW DFT, in a supercell of 256 sites with one k-point away from Γ, Gaussian smearing of 0.01 eV and no symmetry, at 0 K and without vibrations, dispersion or spin–orbit coupling. Each charge starts from its own lowest site, structure and spin, which a search of many sites, rebonded shapes and random moves had found in r²SCAN and HSE06, without strain and with an older build. HSE06 relaxed the atoms to 0.005 eV/Å without strain, and to 0.01 at each strain of the series. DD-r²SCAN and r²SCAN each moved the atoms again, without strain. Each method has its own lattice and elastic constants, and its cutoff's middle is 510 eV in HSE06, 570 eV in DD-r²SCAN and 570 eV in r²SCAN. DD-r²SCAN is a dielectric-dependent global hybrid on r²SCAN, whose 5.8% of exact exchange is the inverse of r²SCAN's optical permittivity. Each relaxed cell was searched for lower electronic states. A strained one starts from the unstrained structure and magnetic order, so another form may come lower under strain. Dipoles come from the stress less the perfect supercell's, averaged over the defect's own symmetry.", "known_error": "Against measurements, and as a share of their mean size, HSE06 missed the volumes of 12 dopants in Si, Ge, GaAs and diamond by 20% on average, the pressure shifts of 16 levels in Si, Ge, GaAs and InP by 19%, and the traceless dipoles of 6 defects in Si and diamond by 26%, with every clear sign right. Most of those levels' shifts are largely the band's own. No other host was checked, and so no oxide or nitride.", "definitions": "Strain and stress are positive in tension. The conventional cell's a lies along x and its b in the plane of x and y, and tensors are listed as xx, yy, zz, yz, xz and xy. The elastic dipole is minus the formation energy's slope in the strain, with the atoms' chemical potentials fixed. The relaxation volume is that energy's slope in the pressure, where 1 Å³ is 6.24 meV/GPa. It's the crystal's change of volume at a fixed number of sites. An atom's listed neighbours are only its nearest, and may leave out bonds that are over about a tenth longer. Germanium's gap and conduction edge are taken at L, as in the real crystal, though a method can put Γ lower. Under biaxial strain the crystal is a film on the named plane with a free face, and under uniaxial stress a bar along the named direction with free sides, both by linear elasticity. Slopes are for the printed orientation under each equivalent plane or direction. The series takes at each sign the one that lowers the energy most, as if the defect could turn.", "notes": ["In this host relaxation volumes, and the slopes that follow from them, depend on the supercell's size. In r²SCAN a larger supercell changed 9 of 13 tested states' relaxation volumes in this host by 12 to 36%."], "host_crystal": {"space_group": "Fd-3m", "a_b_c_Å": {"HSE06": [5.686, 5.686, 5.686], "DD-r²SCAN": [5.667, 5.667, 5.667], "r²SCAN": [5.676, 5.676, 5.676]}, "volume_per_atom_Å3": {"HSE06": 22.98, "DD-r²SCAN": 22.75, "r²SCAN": 22.86}, "bulk_modulus_GPa": {"HSE06": 72, "DD-r²SCAN": 74, "r²SCAN": 72}, "elastic_constants_in_HSE06_GPa": {"C11": 128, "C12": 44, "C44": 68}, "band_gap_eV": {"HSE06": 0.74, "DD-r²SCAN": 0.67, "r²SCAN": 0.43}, "gap_under_pressure_meV_per_GPa": {"HSE06": 51.2, "DD-r²SCAN": 48.4, "r²SCAN": 46.5}}, "states": [{"charge": 0, "net_spin_μB": 0, "structure_in_HSE06": {"point_group_within_0.04_Å": "3m", "in_words": "One P has 3 Ge at 2.41 Å and 1 Ge at 2.66 Å, and lies on a site of Ge, which in the perfect crystal has 4 neighbours at a mean 2.46 Å. One F lies between the sites, with 1 Ge at 2.04 Å.", "nearest_atoms_Å": ["P -1.36 -1.36 1.36", "F 1.36 1.36 -1.36", "Ge 0.18 0.18 -0.18", "Ge -0.01 -2.77 2.77", "Ge -2.77 -2.77 0.01", "Ge -2.77 -0.01 2.77"]}, "Bader_charges_and_volumes_in_HSE06": "P -0.69 e and 26.0 Å³; F -0.86 e and 11.2 Å³", "elastic_dipole_eV": {"HSE06": [1.3, 1.3, 1.3, -0.3, -0.3, 0.3], "DD-r²SCAN": [1.6, 1.6, 1.6, -0.3, -0.3, 0.3], "r²SCAN": [1.6, 1.6, 1.6, -0.2, -0.2, 0.2]}, "relaxation_volume_Å3": {"HSE06": 2.9, "DD-r²SCAN": 3.5, "r²SCAN": 3.5}, "slopes_of_the_formation_energy": {"meV_per_%_of_biaxial_strain": {"(0 0 1), (0 1 0), (1 0 0)": {"HSE06": -17, "DD-r²SCAN": -21, "r²SCAN": -20}}, "meV_per_%_of_strain_under_uniaxial_stress": {"[1 1 0], [1 0 -1], [0 1 -1]": {"HSE06": -11, "DD-r²SCAN": -13, "r²SCAN": -13}, "[1 -1 0], [0 1 1], [1 0 1]": {"HSE06": -5, "DD-r²SCAN": -7, "r²SCAN": -8}}}}], "agreement_of_the_methods": "Each of the defect's volumes and slopes has 3 methods. Of the 3 that aren't close to zero, they agree on every sign, and their range is a median 17% of the largest size.", "series_in_HSE06": {"hydrostatic_pressure": {"volume_change_%": [-1.5, 0.0, 1.5], "pressure_GPa": [1.12, 0.0, -1.04], "band_gap_eV": [0.796, 0.74, 0.686], "charge_0": {"change_in_formation_energy_meV": [19, 0, -20], "mean_distance_from_P_to_its_4_nearest_Ge_Å": [2.452, 2.471, 2.49], "mean_distance_from_F_to_its_1_nearest_Ge_Å": [2.06, 2.036, 2.014]}}, "biaxial_strain_on_(0 0 1)_unless_another_is_named": {"strain_%": [-2.0, -1.0, 0.0, 1.0, 2.0], "stress_GPa": [-3.05, -1.47, 0.0, 1.36, 2.62], "volume_change_per_unit_strain": 1.3, "band_gap_eV": [0.714, 0.735, 0.74, 0.598, 0.45], "charge_0": {"change_in_formation_energy_meV": [30, 16, 0, -18, -38], "mean_distance_from_P_to_its_4_nearest_Ge_Å": [2.438, 2.456, 2.471, 2.487, 2.505], "mean_distance_from_F_to_its_1_nearest_Ge_Å": [2.077, 2.052, 2.036, 2.02, 2.001]}}, "uniaxial_stress_along_[1 1 0]_unless_another_is_named": {"strain_%": [-1.0, 0.0, 1.0], "stress_GPa": [-1.42, 0.0, 1.35], "volume_change_per_unit_strain": 0.64, "band_gap_eV": [0.639, 0.74, 0.615], "charge_0": {"direction": ["[1 -1 0]", null, "[1 1 0]"], "change_in_formation_energy_meV": [5, 0, -13], "mean_distance_from_P_to_its_4_nearest_Ge_Å": [2.465, 2.471, 2.482], "mean_distance_from_F_to_its_1_nearest_Ge_Å": [2.041, 2.036, 2.024]}}}, "run_times": ["HSE06 relaxation and search for lower states of the perfect supercell, in the DFT code (256 atoms): 115 s on one H200.", "HSE06 relaxation and search for lower states, in the DFT code (257 atoms): 136 s on one H200.", "HSE06 relaxations and searches for lower states under strain of the perfect supercell, in the DFT code (256 atoms): 223 s on one H100.", "HSE06 relaxations and searches for lower states under strain of the perfect supercell, in the DFT code, 3 runs (256 atoms): 217 to 415 s each on one H200.", "HSE06 relaxations and searches for lower states under strain, in the DFT code (257 atoms): 1,012 s on one H200.", "DD-r²SCAN relaxation and search for lower states of the perfect supercell, in the DFT code (256 atoms): 132 s on one H200.", "DD-r²SCAN relaxation and search for lower states, in the DFT code (257 atoms): 141 s on one H200.", "r²SCAN relaxation and search for lower states of the perfect supercell, in the DFT code (256 atoms): 295 s on 32 vCPUs (AMD EPYC).", "r²SCAN relaxation and search for lower states, in the DFT code (257 atoms): 545 s on 32 vCPUs (Intel Xeon)."]}